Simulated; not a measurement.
{"material": "P2₁2₁2₁ BaSiO₃(001) on P2₁/c Pb₂O₃(10-2)", "family": "junctions of semiconductors and insulators", "design": {"substrate": "Pb2O3", "film": "BaSiO3", "fit": 1}, "method": "One abrupt interface between two stoichiometric slabs in vacuum, at 0 K, with the film strained to the substrate. Indices are on the axes of each space group's standard setting. Each crystal was relaxed beforehand in r²SCAN+rVV10 in VASP. The learned potential PET-MAD ranked its faces and endings, and with D3 chose the arrangement, and but for magnetic metals and some other magnets set the film's thinning and inner displacements and each slab's far face, which DFT holds as they are. r²SCAN+rVV10 in our DFT code (PAW, 480 eV, dipole correction) relaxed up to 6 Å on each side of the interface, and the same atoms of each slab alone, for up to three pairs of endings. The values are those of the pair with the highest work of separation less the cost of its two cuts, which is the potential's less what the bare slabs gain in DFT. Band edges are those of the unstrained bulk crystals in HSE06, plus any spin–orbit shift from r²SCAN in VASP, lined up by the atoms' potentials in each slab's middle, and followed to the interface along any field there.", "check_against_measurements": {"summary": "The valence offsets were compared with published measurements on 103 pairs, whatever face was measured, and the conduction offsets on 40, many of them derived from measured gaps. They were 0.91 and 0.93 eV off (root mean square). Half of the valence offsets were within 0.38 eV, but 19 missed by over 1 eV, and the worst by 3.9 eV. Sorted afterwards, those with a face that is said to be made neutral by a partly filled plane, or with a warning of a field, did no better than predicting no change, and those with a gap of over 6 eV were about 1.2 eV off. The work and the dipole are unchecked. About a fifth of the library was added after this comparison: most of its magnets, ordered alloys and semimetals, every crystal of over 24 atoms, and those with Pr, Nd or a noble gas.", "properties": {"valence offset": {"bar": "missed, with a mean error in a change of 0.92 eV, against a bar of 0.35 and 1.76 for predicting no change", "least_change_taken_as_resolved": "0.95 eV"}, "conduction offset": {"bar": "missed, with a mean error in a change of 0.70 eV, against a bar of 0.35 and 1.42 for predicting no change", "least_change_taken_as_resolved": "0.95 eV"}}}, "warnings": ["Nothing tests how far the two crystals would react in time, or whether this interface could be grown. Other faces, endings or oxygen contents can give very different values."], "substrate": {"formula": "Pb2O3", "space_group": "P2_1/c", "lattice_lengths_A": [7.562, 5.659, 7.824], "face": "(10-2)", "cells_in_the_ending": 1, "outer_planes_before_relaxing": "Pb₂O₂, Pb₂O₄ at 0.8 Å, Pb₂O₄ at 1.9 Å, Pb₂O₂ at 2.6 Å", "on_the_relaxed_bare_face": "each element's outermost atom lies at a depth of 0.0 Å for O and 0.0 Å for Pb", "hse06_gap_eV": 1.99, "r2scan_rvv10_gap_without_spin_orbit_coupling_eV": 1.41, "spin_orbit_coupling_included": true, "bare_ionisation_energy_eV": 6.1, "bare_electron_affinity_eV": 4.12}, "film": {"formula": "BaSiO3", "space_group": "P2_12_12_1", "lattice_lengths_A": [4.569, 5.577, 12.419], "face": "(001)", "cells_in_the_ending": 1, "outer_planes_before_relaxing": "O, Ba at 0.3 Å, SiO at 1.0 Å, O at 1.5 Å", "on_the_relaxed_bare_face": "each element's outermost atom lies at a depth of 0.0 Å for O, 0.3 Å for Ba and 1.0 Å for Si", "note": "The lattice lengths are the unstrained crystal's, and the bare levels the strained film's.", "hse06_gap_eV": 6.46, "r2scan_rvv10_gap_without_spin_orbit_coupling_eV": 5.34, "spin_orbit_coupling_included": true, "bare_ionisation_energy_eV": 6.47, "bare_electron_affinity_eV": 0.01}, "fit": "3 cells of BaSiO₃(001) on 1 of Pb₂O₃(10-2), with [010] along [010], in 79.5 Å² and 210 atoms; the film is strained by +2.5% and +1.5% in the plane and −1.3% along its normal", "values": {"valence_offset_eV": -0.84, "conduction_offset_eV": 3.63, "work_of_separation_J_per_m2": 0.6, "shortest_distance_across_A": 2.35, "interface_dipole_eV": -0.47, "alignment": "straddling (type I), with the lower conduction edge in Pb₂O₃ and the higher valence edge in Pb₂O₃"}, "standard_errors": {}, "definitions": {"valence_offset_eV": "The film's valence edge less the substrate's.", "conduction_offset_eV": "The film's conduction edge less the substrate's.", "work_of_separation_J_per_m2": "The energy to part the interface into two relaxed slabs, with the film still strained.", "shortest_distance_across_A": "The shortest distance between an atom of the substrate and one of the film.", "interface_dipole_eV": "How far joining raises the film's levels against the substrate's, from where a common vacuum level puts them."}, "search": ["the learned potential PET-MAD, with D3's dispersion, relaxed 32 placings, and has a work of separation of 0.63 J/m² for this one", "Pb₂O₃ ends, before relaxing and in one cell of its face, in Pb₂O₂, Pb₂O₄ at 0.8 Å, Pb₂O₄ at 1.9 Å, Pb₂O₂ at 2.6 Å", "BaSiO₃ ends, before relaxing and in one cell of its face, in O, Ba at 0.3 Å, SiO at 1.0 Å, O at 1.5 Å", "BaSiO₃ is chiral, and the search may have laid it in either hand"], "other_endings": [], "bonding": "shortest distance across 2.35 Å (O–Pb, the film's atom first); contacts within 1.17 times their covalent radii and 0.7 Å of both atoms' shortest: O–Pb 2.5 per nm² at 2.35–2.39 Å, Ba–O 7.5 per nm² at 2.78–3.24 Å, Ba–Pb 1.3 per nm² at 3.50 Å", "structure": {"cell_A": [[5.659, 0.0, 0.0], [0.0, 14.047, 0.0], [0.0, 0.0, 53.76]], "symbols": "O O Pb Pb O O Pb Pb O O O O Pb Pb O O Pb Pb O O O O Pb Pb O O Pb Pb O O O O Pb Pb O O Pb Pb O O O O Pb Pb O O Pb Pb O O O O Pb Pb O O Pb Pb O O O O Pb Pb O O Pb Pb O O O O Pb Pb O O Pb Pb O O O O Pb Pb O O Pb Pb O O O O Pb Pb O O Pb Pb O O O O Pb Pb O O Pb Pb O O O O Pb Pb O O Pb Pb O O O Ba O Si O O Si O Ba O O Ba O Si O O Si O Ba O O Ba O Si O O Si O Ba O O Ba O Si O O Si O Ba O O Ba O Si O O Si O Ba O O Ba O Si O O Si O Ba O O Ba O Si O O Si O Ba O O Ba O Si O O Si O Ba O O Ba O Si O O Si O Ba O", "substrate_atoms": 120, "positions_from_the_learned_potential_A": [[2.27, 9.86, 6.78], [0.56, 2.83, 6.78], [1.36, 12.48, 6.79], [1.47, 5.46, 6.79], [3.52, 12.43, 7.42], [4.97, 5.41, 7.43], [4.4, 3.39, 7.67], [4.09, 10.41, 7.67], [5.06, 8.5, 7.68], [3.43, 1.47, 7.68], [0.34, 11.11, 8.39], [2.49, 4.09, 8.4], [1.53, 2.01, 8.53], [1.3, 9.03, 8.54], [2.02, 7.03, 8.45], [0.81, 0.0, 8.45], [4.2, 6.82, 9.15], [4.28, 13.84, 9.14], [3.08, 9.96, 9.51], [5.4, 2.93, 9.52], [2.45, 1.87, 10.56], [0.38, 8.89, 10.56], [1.36, 5.01, 10.76], [1.46, 12.04, 10.76], [3.56, 4.78, 11.36], [4.93, 11.81, 11.37], [4.22, 9.82, 11.4], [4.27, 2.8, 11.4], [5.16, 0.82, 11.61], [3.32, 7.84, 11.61], [0.52, 3.42, 12.31], [2.31, 10.44, 12.31], [1.44, 8.44, 12.51], [1.39, 1.42, 12.51], [2.11, 13.48, 12.59], [0.72, 6.46, 12.59], [4.3, 13.27, 13.21], [4.19, 6.24, 13.21], [3.21, 2.41, 13.3], [5.28, 9.43, 13.3], [2.45, 8.33, 14.48], [0.38, 1.31, 14.48], [1.36, 11.52, 14.57], [1.47, 4.49, 14.57], [3.55, 11.3, 15.19], [4.94, 4.28, 15.19], [4.22, 2.29, 15.26], [4.27, 9.32, 15.26], [5.14, 7.32, 15.47], [3.35, 0.29, 15.47], [0.52, 9.91, 16.18], [2.31, 2.89, 16.18], [1.44, 0.89, 16.39], [1.39, 7.91, 16.39], [2.11, 5.93, 16.46], [0.72, 12.95, 16.46], [4.3, 5.71, 17.08], [4.19, 12.74, 17.08], [3.21, 8.9, 17.17], [5.28, 1.88, 17.17], [2.45, 0.78, 18.36], [0.38, 7.8, 18.36], [1.36, 3.96, 18.45], [1.47, 10.99, 18.45], [3.55, 3.75, 19.07], [4.94, 10.77, 19.07], [4.22, 8.79, 19.14], [4.27, 1.76, 19.14], [5.14, 13.81, 19.35], [3.35, 6.79, 19.35], [0.52, 2.36, 20.06], [2.31, 9.38, 20.06], [1.44, 7.38, 20.27], [1.39, 0.36, 20.27], [2.11, 12.42, 20.34], [0.72, 5.4, 20.34], [4.3, 12.2, 20.96], [4.19, 5.18, 20.96], [3.21, 1.35, 21.05], [5.28, 8.37, 21.05], [2.45, 7.27, 22.23], [0.38, 0.25, 22.23], [1.36, 10.46, 22.32], [1.47, 3.43, 22.32], [3.55, 10.24, 22.94], [4.94, 3.22, 22.94], [4.22, 1.23, 23.02], [4.27, 8.26, 23.02], [5.14, 6.26, 23.22], [3.35, 13.28, 23.22], [0.51, 8.84, 23.94], [2.33, 1.85, 23.97], [1.43, 13.92, 24.08], [1.42, 6.85, 24.14], [2.11, 4.86, 24.19], [0.72, 11.94, 24.18], [4.29, 4.69, 24.78], [4.2, 11.63, 24.78], [3.26, 7.79, 24.96], [5.3, 0.9, 25.0], [2.52, 13.75, 25.96], [0.44, 6.62, 26.09], [1.31, 2.9, 26.54], [1.53, 9.82, 26.25], [3.47, 2.57, 27.1], [5.09, 9.62, 27.02], [4.34, 7.7, 27.01], [4.27, 0.63, 26.94], [5.13, 12.69, 26.95], [3.41, 5.75, 27.12], [0.5, 1.1, 28.0], [2.43, 8.36, 27.88], [1.55, 6.38, 27.94], [1.4, 13.19, 27.63], [1.88, 11.22, 28.15], [1.55, 4.31, 28.59], [3.99, 11.52, 28.93], [3.78, 3.93, 28.89], [3.18, 13.8, 28.68], [5.49, 7.07, 28.85], [4.4, 9.39, 46.98], [0.25, 11.64, 46.69], [1.66, 9.38, 46.27], [3.21, 9.08, 45.97], [3.26, 12.12, 45.59], [3.55, 9.78, 44.47], [3.71, 11.41, 44.16], [5.29, 11.69, 43.95], [0.99, 9.29, 43.32], [2.7, 11.76, 42.97], [5.51, 9.48, 40.98], [3.82, 11.85, 40.65], [2.45, 9.42, 40.11], [0.91, 9.76, 39.82], [0.81, 11.39, 39.44], [0.46, 9.05, 38.38], [0.36, 12.11, 38.01], [4.46, 11.83, 37.73], [3.11, 9.54, 37.18], [1.4, 11.77, 36.84], [4.41, 9.36, 34.64], [0.44, 11.51, 34.35], [1.77, 9.31, 34.79], [3.05, 9.06, 33.86], [3.48, 12.26, 33.4], [2.84, 9.93, 32.45], [3.58, 11.35, 32.02], [5.12, 11.12, 31.65], [0.93, 9.16, 30.4], [2.64, 11.96, 30.86], [4.4, 4.71, 46.98], [0.25, 6.96, 46.69], [1.66, 4.7, 46.27], [3.21, 4.4, 45.97], [3.26, 7.44, 45.59], [3.55, 5.1, 44.47], [3.71, 6.72, 44.16], [5.29, 7.01, 43.95], [0.99, 4.61, 43.32], [2.7, 7.08, 42.97], [5.51, 4.8, 40.98], [3.82, 7.17, 40.65], [2.45, 4.74, 40.11], [0.91, 5.08, 39.82], [0.81, 6.71, 39.44], [0.46, 4.37, 38.38], [0.36, 7.42, 38.01], [4.46, 7.15, 37.73], [3.11, 4.86, 37.18], [1.4, 7.09, 36.84], [4.21, 4.8, 34.85], [0.26, 7.08, 34.52], [1.64, 4.7, 33.86], [3.21, 4.47, 33.65], [2.98, 7.49, 33.3], [3.69, 5.22, 32.23], [3.63, 6.87, 31.87], [5.16, 7.33, 31.79], [0.83, 4.93, 31.19], [2.57, 7.01, 30.68], [4.4, 0.03, 46.98], [0.25, 2.27, 46.69], [1.66, 0.02, 46.27], [3.21, 13.77, 45.97], [3.26, 2.76, 45.59], [3.55, 0.41, 44.47], [3.71, 2.04, 44.16], [5.29, 2.33, 43.95], [0.99, 13.98, 43.32], [2.7, 2.4, 42.97], [5.51, 0.11, 40.98], [3.82, 2.49, 40.65], [2.45, 0.06, 40.11], [0.91, 0.4, 39.82], [0.81, 2.02, 39.44], [0.46, 13.73, 38.38], [0.36, 2.74, 38.01], [4.46, 2.46, 37.73], [3.11, 0.17, 37.18], [1.4, 2.41, 36.84], [4.16, 0.28, 34.86], [0.31, 2.32, 34.5], [1.67, 0.11, 33.66], [3.26, 13.9, 33.61], [3.42, 2.86, 33.27], [3.82, 0.55, 32.19], [3.93, 2.18, 31.85], [5.48, 2.51, 31.63], [1.31, 0.37, 30.9], [2.9, 2.53, 30.67]], "relaxed_positions_A": [[2.27, 9.86, 6.78], [0.56, 2.83, 6.78], [1.36, 12.48, 6.79], [1.47, 5.46, 6.79], [3.52, 12.43, 7.42], [4.97, 5.41, 7.43], [4.4, 3.39, 7.67], [4.09, 10.41, 7.67], [5.06, 8.5, 7.68], [3.43, 1.47, 7.68], [0.34, 11.11, 8.39], [2.49, 4.09, 8.4], [1.53, 2.01, 8.53], [1.3, 9.03, 8.54], [2.02, 7.03, 8.45], [0.81, 0.0, 8.45], [4.2, 6.82, 9.15], [4.28, 13.84, 9.14], [3.08, 9.96, 9.51], [5.4, 2.93, 9.52], [2.45, 1.87, 10.56], [0.38, 8.89, 10.56], [1.36, 5.01, 10.76], [1.46, 12.04, 10.76], [3.56, 4.78, 11.36], [4.93, 11.81, 11.37], [4.22, 9.82, 11.4], [4.27, 2.8, 11.4], [5.16, 0.82, 11.61], [3.32, 7.84, 11.61], [0.52, 3.42, 12.31], [2.31, 10.44, 12.31], [1.44, 8.44, 12.51], [1.39, 1.42, 12.51], [2.11, 13.48, 12.59], [0.72, 6.46, 12.59], [4.3, 13.27, 13.21], [4.19, 6.24, 13.21], [3.21, 2.41, 13.3], [5.28, 9.43, 13.3], [2.45, 8.33, 14.48], [0.38, 1.31, 14.48], [1.36, 11.52, 14.57], [1.47, 4.49, 14.57], [3.55, 11.3, 15.19], [4.94, 4.28, 15.19], [4.22, 2.29, 15.26], [4.27, 9.32, 15.26], [5.14, 7.32, 15.47], [3.35, 0.29, 15.47], [0.52, 9.91, 16.18], [2.31, 2.89, 16.18], [1.44, 0.89, 16.39], [1.39, 7.91, 16.39], [2.11, 5.93, 16.46], [0.72, 12.95, 16.46], [4.3, 5.71, 17.08], [4.19, 12.74, 17.08], [3.21, 8.9, 17.17], [5.28, 1.88, 17.17], [2.45, 0.78, 18.36], [0.38, 7.8, 18.36], [1.36, 3.96, 18.45], [1.47, 10.99, 18.45], [3.55, 3.75, 19.07], [4.94, 10.77, 19.07], [4.22, 8.79, 19.14], [4.27, 1.76, 19.14], [5.14, 13.81, 19.35], [3.35, 6.79, 19.35], [0.52, 2.36, 20.06], [2.31, 9.38, 20.06], [1.44, 7.38, 20.27], [1.39, 0.36, 20.27], [2.11, 12.42, 20.34], [0.72, 5.4, 20.34], [4.3, 12.2, 20.96], [4.19, 5.18, 20.96], [3.21, 1.35, 21.05], [5.28, 8.37, 21.05], [2.45, 7.27, 22.23], [0.38, 0.25, 22.23], [1.36, 10.46, 22.32], [1.47, 3.43, 22.32], [3.55, 10.24, 22.94], [4.94, 3.22, 22.94], [4.22, 1.23, 23.02], [4.27, 8.26, 23.02], [5.14, 6.26, 23.22], [3.35, 13.28, 23.22], [0.53, 8.84, 23.91], [2.32, 1.85, 23.94], [1.43, 13.92, 24.08], [1.42, 6.85, 24.13], [2.12, 4.86, 24.18], [0.71, 11.94, 24.17], [4.3, 4.69, 24.79], [4.21, 11.63, 24.8], [3.27, 7.78, 24.94], [5.28, 0.9, 24.98], [2.51, 13.75, 25.95], [0.47, 6.62, 26.08], [1.29, 2.95, 26.59], [1.57, 9.84, 26.23], [3.43, 2.58, 27.11], [5.11, 9.64, 26.9], [4.37, 7.72, 26.99], [4.26, 0.65, 26.92], [5.13, 12.72, 26.92], [3.43, 5.78, 27.12], [0.48, 1.13, 27.99], [2.46, 8.4, 27.86], [1.59, 6.42, 27.95], [1.38, 13.22, 27.63], [1.88, 11.25, 28.12], [1.55, 4.35, 28.59], [3.96, 11.58, 28.94], [3.76, 3.92, 28.92], [3.17, 13.82, 28.67], [5.51, 7.14, 28.82], [4.42, 9.39, 46.96], [0.27, 11.64, 46.67], [1.68, 9.38, 46.24], [3.23, 9.09, 45.95], [3.28, 12.12, 45.57], [3.57, 9.78, 44.44], [3.73, 11.41, 44.13], [5.31, 11.69, 43.92], [1.01, 9.29, 43.3], [2.72, 11.76, 42.95], [5.53, 9.48, 40.96], [3.83, 11.86, 40.62], [2.47, 9.43, 40.08], [0.93, 9.76, 39.79], [0.83, 11.39, 39.42], [0.48, 9.05, 38.35], [0.38, 12.11, 37.98], [4.48, 11.83, 37.7], [3.13, 9.54, 37.16], [1.42, 11.77, 36.82], [4.4, 9.35, 34.59], [0.41, 11.52, 34.39], [1.76, 9.32, 34.72], [3.04, 9.05, 33.81], [3.46, 12.26, 33.39], [2.86, 9.92, 32.4], [3.57, 11.36, 31.99], [5.12, 11.16, 31.61], [0.93, 9.17, 30.42], [2.64, 11.97, 30.84], [4.42, 4.71, 46.96], [0.27, 6.96, 46.67], [1.68, 4.7, 46.24], [3.23, 4.4, 45.95], [3.28, 7.44, 45.57], [3.57, 5.1, 44.44], [3.73, 6.73, 44.13], [5.31, 7.01, 43.92], [1.01, 4.61, 43.3], [2.72, 7.08, 42.95], [5.53, 4.8, 40.96], [3.83, 7.17, 40.62], [2.47, 4.74, 40.08], [0.93, 5.08, 39.79], [0.83, 6.71, 39.42], [0.48, 4.37, 38.35], [0.38, 7.43, 37.98], [4.48, 7.15, 37.7], [3.13, 4.86, 37.16], [1.42, 7.09, 36.82], [4.22, 4.8, 34.8], [0.25, 7.08, 34.53], [1.63, 4.7, 33.84], [3.2, 4.46, 33.61], [2.95, 7.49, 33.23], [3.65, 5.21, 32.18], [3.61, 6.86, 31.83], [5.15, 7.31, 31.74], [0.81, 4.93, 31.21], [2.56, 6.99, 30.61], [4.42, 0.03, 46.96], [0.27, 2.28, 46.67], [1.68, 0.02, 46.24], [3.23, 13.77, 45.95], [3.28, 2.76, 45.57], [3.57, 0.42, 44.44], [3.73, 2.04, 44.13], [5.31, 2.33, 43.92], [1.01, 13.98, 43.3], [2.72, 2.4, 42.95], [5.53, 0.12, 40.96], [3.83, 2.49, 40.62], [2.47, 0.06, 40.08], [0.93, 0.4, 39.79], [0.83, 2.02, 39.42], [0.48, 13.73, 38.35], [0.38, 2.74, 37.98], [4.48, 2.46, 37.7], [3.13, 0.18, 37.16], [1.42, 2.41, 36.82], [4.17, 0.28, 34.81], [0.29, 2.33, 34.51], [1.66, 0.11, 33.64], [3.25, 13.89, 33.59], [3.39, 2.85, 33.24], [3.79, 0.53, 32.15], [3.9, 2.17, 31.82], [5.45, 2.51, 31.59], [1.25, 0.36, 30.92], [2.87, 2.51, 30.64]], "largest_force_eV_per_A": 0.039}, "run_times": ["structure search with the learned potential PET-MAD and D3 (210 atoms): 674 s on 16 vCPUs (AMD EPYC).", "r²SCAN+rVV10 potentials and edges of a bulk crystal in our DFT code, 2 runs (20 atoms): 14 to 25 s each on 16 vCPUs (AMD EPYC, Intel Xeon).", "HSE06 band edges of a bulk crystal in our DFT code (20 atoms): 13 s on 60 vCPUs (AMD EPYC).", "HSE06 band edges of a bulk crystal in our DFT code (20 atoms): 12 s on 16 vCPUs (AMD EPYC).", "r²SCAN+rVV10 relaxation of a slab in our DFT code, 3 runs (90 to 210 atoms): 83 to 2,133 s each on 16 vCPUs (Intel Xeon).", "r²SCAN+rVV10 single point of a slab in our DFT code, 3 runs (90 to 210 atoms): 101 to 276 s each on 16 vCPUs (Intel Xeon)."]}